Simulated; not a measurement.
{"material": "P-3m1 Ba₅Ta₄O₁₅(0001) on Pnma LaYO₃(110)", "family": "junctions of semiconductors and insulators", "design": {"substrate": "LaYO3", "film": "Ba5Ta4O15", "fit": 1}, "method": "One abrupt interface between two stoichiometric slabs in vacuum, at 0 K, with the film strained to the substrate. Indices are on the axes of each space group's standard setting. Each crystal was relaxed beforehand in r²SCAN+rVV10 in VASP. The learned potential PET-MAD ranked its faces and endings, and with D3 chose the arrangement, and but for magnetic metals and some other magnets set the film's thinning and inner displacements and each slab's far face, which DFT holds as they are. r²SCAN+rVV10 in our DFT code (PAW, 480 eV, dipole correction) relaxed up to 6 Å on each side of the interface, and the same atoms of each slab alone, for up to three pairs of endings. The values are those of the pair with the highest work of separation less the cost of its two cuts, which is the potential's less what the bare slabs gain in DFT. Band edges are those of the unstrained bulk crystals in HSE06, plus any spin–orbit shift from r²SCAN in VASP, lined up by the atoms' potentials in each slab's middle, and followed to the interface along any field there.", "check_against_measurements": {"summary": "The valence offsets were compared with published measurements on 103 pairs, whatever face was measured, and the conduction offsets on 40, many of them derived from measured gaps. They were 0.91 and 0.93 eV off (root mean square). Half of the valence offsets were within 0.38 eV, but 19 missed by over 1 eV, and the worst by 3.9 eV. Sorted afterwards, those with a face that is said to be made neutral by a partly filled plane, or with a warning of a field, did no better than predicting no change, and those with a gap of over 6 eV were about 1.2 eV off. The work and the dipole are unchecked. About a fifth of the library was added after this comparison: most of its magnets, ordered alloys and semimetals, every crystal of over 24 atoms, and those with Pr, Nd or a noble gas.", "properties": {"valence offset": {"bar": "missed, with a mean error in a change of 0.92 eV, against a bar of 0.35 and 1.76 for predicting no change", "least_change_taken_as_resolved": "0.95 eV"}, "conduction offset": {"bar": "missed, with a mean error in a change of 0.70 eV, against a bar of 0.35 and 1.42 for predicting no change", "least_change_taken_as_resolved": "0.95 eV"}}}, "warnings": ["Nothing tests how far the two crystals would react in time, or whether this interface could be grown. Other faces, endings or oxygen contents can give very different values."], "caution": "Some of these results are doubtful; see the notes after them.", "substrate": {"formula": "LaYO3", "space_group": "Pnma", "lattice_lengths_A": [6.075, 8.487, 5.868], "face": "(110)", "cells_in_the_ending": 1, "outer_planes_before_relaxing": "La, O₂ at 0.4 Å, O at 0.9 Å, Y₂ at 1.5 Å (the cut goes through a plane of LaO₃, and leaves it partly filled, with O₂)", "on_the_relaxed_bare_face": "each element's outermost atom lies at a depth of 0.0 Å for La, 0.2 Å for O and 1.3 Å for Y", "hse06_gap_eV": 6.36, "r2scan_rvv10_gap_without_spin_orbit_coupling_eV": 4.99, "spin_orbit_coupling_included": true, "bare_ionisation_energy_eV": 5.27, "bare_electron_affinity_eV": -1.08}, "film": {"formula": "Ba5Ta4O15", "space_group": "P-3m1", "lattice_lengths_A": [5.779, 5.779, 11.782], "face": "(0001)", "cells_in_the_ending": 1, "outer_planes_before_relaxing": "Ba, O₃ at 0.5 Å, Ta at 1.4 Å, BaO₃ at 2.8 Å", "on_the_relaxed_bare_face": "each element's outermost atom lies at a depth of 0.0 Å for Ba, 0.2 Å for O and 1.1 Å for Ta", "note": "The lattice lengths are the unstrained crystal's, and the bare levels the strained film's.", "hse06_gap_eV": 4.35, "r2scan_rvv10_gap_without_spin_orbit_coupling_eV": 3.53, "spin_orbit_coupling_included": true, "bare_ionisation_energy_eV": 6.01, "bare_electron_affinity_eV": 1.66}, "fit": "2 cells of Ba₅Ta₄O₁₅(0001) on 1 of LaYO₃(110), with [11-20] along [001], in 61.2 Å² and 176 atoms; the film is strained by +4.3% and +1.5% in the plane and −1.8% along its normal", "values": {"valence_offset_eV": -1.03, "conduction_offset_eV": -3.04, "work_of_separation_J_per_m2": 1.36, "shortest_distance_across_A": 2.46, "interface_dipole_eV": -0.3, "alignment": "staggered (type II), with the lower conduction edge in Ba₅Ta₄O₁₅ and the higher valence edge in LaYO₃"}, "standard_errors": {}, "definitions": {"valence_offset_eV": "The film's valence edge less the substrate's.", "conduction_offset_eV": "The film's conduction edge less the substrate's.", "work_of_separation_J_per_m2": "The energy to part the interface into two relaxed slabs, with the film still strained.", "shortest_distance_across_A": "The shortest distance between an atom of the substrate and one of the film.", "interface_dipole_eV": "How far joining raises the film's levels against the substrate's, from where a common vacuum level puts them."}, "search": ["the learned potential PET-MAD, with D3's dispersion, relaxed 32 placings, and has a work of separation of 1.42 J/m² for this one", "LaYO₃ ends, before relaxing and in one cell of its face, in La, O₂ at 0.4 Å, O at 0.9 Å, Y₂ at 1.5 Å (the cut goes through a plane of LaO₃, and leaves it partly filled, with O₂)", "Ba₅Ta₄O₁₅ ends, before relaxing and in one cell of its face, in Ba, O₃ at 0.5 Å, Ta at 1.4 Å, BaO₃ at 2.8 Å"], "other_endings": [], "bonding": "shortest distance across 2.46 Å (Ba–O, the film's atom first); contacts within 1.17 times their covalent radii and 0.7 Å of both atoms' shortest: Ba–O 4.9 per nm² at 2.46–2.61 Å, O–La 4.9 per nm² at 2.50–2.79 Å, Ta–Y 1.6 per nm² at 3.99 Å", "structure": {"cell_A": [[5.868, 0.0, 0.0], [0.0, 10.437, 0.0], [0.0, 0.0, 56.0]], "symbols": "La O O O Y Y O O La O O La O O Y Y O O La O O La O O Y Y O O La O O La O O Y Y O O La O O La O O Y Y O O La O O La O O Y Y O O La O O La O O Y Y O O La O O La O O Y Y O O O La Ba O O O Ta Ba O O O Ta Ba O O O Ta O O O Ba Ta O O O Ba Ba O O O Ta Ba O O O Ta Ba O O O Ta O O O Ba Ta O O O Ba Ba O O O Ta Ba O O O Ta Ba O O O Ta O O O Ba Ta O O O Ba Ba O O O Ta Ba O O O Ta Ba O O O Ta O O O Ba Ta O O O Ba", "substrate_atoms": 80, "positions_from_the_learned_potential_A": [[0.0, 0.41, 6.79], [0.98, 8.81, 7.11], [3.73, 0.08, 7.2], [5.11, 2.58, 7.48], [3.12, 2.03, 8.17], [0.06, 7.21, 8.2], [1.22, 0.8, 8.72], [2.2, 3.8, 9.06], [2.73, 9.2, 8.95], [4.95, 5.61, 9.37], [1.75, 7.03, 9.43], [0.0, 3.44, 9.52], [5.05, 8.65, 9.54], [4.03, 1.31, 9.95], [5.86, 0.15, 10.58], [2.99, 5.4, 10.42], [1.8, 9.46, 11.14], [0.74, 2.08, 11.49], [0.1, 7.22, 11.55], [4.04, 3.84, 11.71], [1.2, 5.17, 11.85], [3.01, 1.76, 12.04], [3.7, 6.89, 12.06], [4.74, 10.0, 12.37], [2.93, 8.84, 12.99], [0.0, 3.62, 12.99], [1.13, 7.68, 13.61], [2.17, 0.34, 13.93], [2.84, 5.52, 13.98], [4.74, 2.06, 14.16], [1.81, 3.41, 14.29], [5.77, 10.39, 14.47], [5.1, 5.13, 14.52], [4.06, 8.23, 14.84], [0.0, 7.07, 15.46], [2.93, 1.85, 15.46], [1.81, 5.91, 16.08], [0.76, 9.01, 16.4], [0.09, 3.75, 16.45], [4.06, 0.29, 16.63], [1.13, 1.64, 16.76], [3.03, 8.62, 16.94], [3.7, 3.37, 16.99], [4.74, 6.47, 17.31], [2.93, 5.3, 17.93], [0.0, 0.08, 17.93], [1.13, 4.14, 18.55], [2.17, 7.24, 18.87], [2.84, 1.99, 18.92], [4.74, 8.96, 19.1], [1.81, 10.31, 19.23], [5.77, 6.85, 19.41], [5.1, 1.6, 19.46], [4.06, 4.7, 19.78], [0.0, 3.54, 20.4], [2.93, 8.75, 20.4], [1.75, 2.3, 21.01], [0.78, 5.46, 21.37], [0.09, 0.18, 21.38], [4.16, 7.23, 21.54], [1.14, 8.54, 21.7], [3.07, 5.16, 21.9], [3.67, 10.31, 21.86], [4.66, 2.94, 22.16], [2.92, 1.78, 22.82], [0.08, 6.99, 23.0], [1.1, 0.61, 23.49], [2.23, 3.71, 23.97], [2.93, 8.96, 23.81], [4.69, 5.38, 23.9], [2.05, 6.75, 24.08], [5.73, 3.18, 24.25], [5.11, 8.55, 24.38], [4.14, 1.03, 24.58], [0.1, 10.34, 25.32], [3.12, 5.22, 25.29], [2.15, 9.68, 25.92], [0.69, 1.96, 26.09], [4.25, 3.58, 26.08], [2.88, 1.63, 26.5], [2.72, 1.87, 49.21], [5.59, 1.61, 49.0], [4.12, 4.35, 48.94], [1.34, 4.27, 48.94], [2.7, 5.21, 48.14], [5.64, 3.43, 47.01], [2.71, 3.27, 46.7], [4.12, 0.79, 46.68], [1.26, 0.82, 46.68], [2.7, 1.64, 45.65], [2.7, 5.11, 44.45], [1.23, 2.5, 44.45], [4.17, 2.5, 44.45], [2.7, 10.33, 44.45], [5.63, 3.37, 43.25], [5.63, 1.71, 42.22], [4.18, 4.21, 42.24], [1.22, 4.21, 42.24], [2.7, 1.64, 41.99], [2.7, 5.09, 40.81], [2.7, 3.45, 39.95], [4.19, 0.69, 39.98], [1.21, 0.7, 39.98], [5.64, 3.38, 39.47], [2.7, 1.61, 37.87], [5.63, 1.55, 37.38], [4.15, 4.3, 37.35], [1.25, 4.31, 37.36], [2.7, 5.12, 36.53], [5.64, 3.36, 35.34], [2.7, 3.29, 35.12], [4.15, 0.78, 35.09], [1.25, 0.79, 35.1], [2.7, 1.63, 34.09], [2.7, 5.11, 32.88], [1.23, 2.5, 32.88], [4.17, 2.5, 32.88], [2.7, 10.33, 32.88], [5.64, 3.38, 31.71], [5.64, 1.71, 30.66], [4.21, 4.23, 30.64], [1.2, 4.24, 30.7], [2.74, 1.63, 30.48], [2.7, 5.07, 29.23], [2.62, 3.39, 28.44], [4.32, 0.77, 28.33], [1.33, 0.6, 28.52], [5.69, 3.4, 28.11], [5.65, 7.09, 49.21], [2.65, 6.83, 49.0], [1.19, 9.57, 48.94], [4.27, 9.48, 48.94], [5.64, 10.43, 48.14], [2.71, 8.65, 47.01], [5.65, 8.49, 46.7], [1.19, 6.0, 46.68], [4.19, 6.04, 46.68], [5.64, 6.86, 45.65], [5.63, 10.33, 44.45], [4.17, 7.72, 44.45], [1.23, 7.72, 44.45], [5.63, 5.11, 44.45], [2.7, 8.59, 43.25], [2.7, 6.93, 42.22], [1.25, 9.43, 42.24], [4.15, 9.43, 42.24], [5.63, 6.86, 41.99], [5.63, 10.31, 40.81], [5.63, 8.67, 39.95], [1.25, 5.91, 39.98], [4.14, 5.91, 39.98], [2.7, 8.6, 39.47], [5.63, 6.83, 37.87], [2.7, 6.77, 37.38], [1.21, 9.52, 37.35], [4.19, 9.53, 37.36], [5.63, 10.34, 36.53], [2.7, 8.58, 35.34], [5.63, 8.51, 35.12], [1.22, 6.0, 35.09], [4.19, 6.01, 35.1], [5.63, 6.85, 34.09], [5.63, 10.33, 32.88], [4.17, 7.72, 32.88], [1.23, 7.72, 32.88], [5.63, 5.11, 32.88], [2.7, 8.56, 31.7], [2.71, 6.91, 30.63], [1.22, 9.37, 30.69], [4.12, 9.43, 30.63], [5.62, 6.84, 30.31], [5.68, 10.29, 29.26], [5.64, 8.73, 28.3], [1.28, 5.87, 28.36], [4.01, 5.89, 28.23], [2.67, 8.48, 28.03]], "relaxed_positions_A": [[0.0, 0.41, 6.79], [0.98, 8.81, 7.11], [3.73, 0.08, 7.2], [5.11, 2.58, 7.48], [3.12, 2.03, 8.17], [0.06, 7.21, 8.2], [1.22, 0.8, 8.72], [2.2, 3.8, 9.06], [2.73, 9.2, 8.95], [4.95, 5.61, 9.37], [1.75, 7.03, 9.43], [0.0, 3.44, 9.52], [5.05, 8.65, 9.54], [4.03, 1.31, 9.95], [5.86, 0.15, 10.58], [2.99, 5.4, 10.42], [1.8, 9.46, 11.14], [0.74, 2.08, 11.49], [0.1, 7.22, 11.55], [4.04, 3.84, 11.71], [1.2, 5.17, 11.85], [3.01, 1.76, 12.04], [3.7, 6.89, 12.06], [4.74, 10.0, 12.37], [2.93, 8.84, 12.99], [0.0, 3.62, 12.99], [1.13, 7.68, 13.61], [2.17, 0.34, 13.93], [2.84, 5.52, 13.98], [4.74, 2.06, 14.16], [1.81, 3.41, 14.29], [5.77, 10.39, 14.47], [5.1, 5.13, 14.52], [4.06, 8.23, 14.84], [0.0, 7.07, 15.46], [2.93, 1.85, 15.46], [1.81, 5.91, 16.08], [0.76, 9.01, 16.4], [0.09, 3.75, 16.45], [4.06, 0.29, 16.63], [1.13, 1.64, 16.76], [3.03, 8.62, 16.94], [3.7, 3.37, 16.99], [4.74, 6.47, 17.31], [2.93, 5.3, 17.93], [0.0, 0.08, 17.93], [1.13, 4.14, 18.55], [2.17, 7.24, 18.87], [2.84, 1.99, 18.92], [4.74, 8.96, 19.1], [1.81, 10.31, 19.23], [5.77, 6.85, 19.41], [5.1, 1.6, 19.46], [4.06, 4.7, 19.78], [0.0, 3.54, 20.4], [2.93, 8.75, 20.4], [1.74, 2.32, 21.03], [0.78, 5.46, 21.39], [0.08, 0.18, 21.37], [4.15, 7.24, 21.58], [1.15, 8.53, 21.72], [3.07, 5.17, 21.89], [3.67, 10.31, 21.86], [4.66, 2.92, 22.17], [2.91, 1.77, 22.82], [0.08, 6.98, 23.01], [1.11, 0.61, 23.5], [2.22, 3.69, 23.99], [2.94, 8.95, 23.8], [4.69, 5.36, 23.9], [2.05, 6.75, 24.09], [5.73, 3.18, 24.25], [5.11, 8.55, 24.39], [4.15, 1.03, 24.59], [0.11, 10.33, 25.31], [3.12, 5.22, 25.28], [2.15, 9.68, 25.93], [0.69, 1.95, 26.13], [4.25, 3.59, 26.1], [2.88, 1.62, 26.5], [2.7, 1.86, 49.25], [5.57, 1.6, 49.04], [4.1, 4.34, 48.98], [1.32, 4.26, 48.98], [2.69, 5.2, 48.18], [5.63, 3.42, 47.05], [2.7, 3.26, 46.74], [4.11, 0.78, 46.72], [1.24, 0.81, 46.72], [2.68, 1.64, 45.69], [2.68, 5.1, 44.49], [1.22, 2.49, 44.49], [4.15, 2.49, 44.49], [2.68, 10.32, 44.49], [5.62, 3.36, 43.29], [5.62, 1.7, 42.26], [4.17, 4.2, 42.28], [1.2, 4.2, 42.28], [2.68, 1.63, 42.03], [2.68, 5.08, 40.85], [2.68, 3.44, 39.99], [4.17, 0.68, 40.02], [1.19, 0.69, 40.02], [5.62, 3.37, 39.51], [2.68, 1.61, 37.91], [5.62, 1.54, 37.42], [4.13, 4.3, 37.39], [1.24, 4.3, 37.4], [2.68, 5.12, 36.57], [5.62, 3.35, 35.38], [2.68, 3.28, 35.16], [4.13, 0.78, 35.13], [1.23, 0.78, 35.14], [2.68, 1.62, 34.13], [2.68, 5.1, 32.92], [1.22, 2.49, 32.92], [4.15, 2.49, 32.92], [2.68, 10.32, 32.92], [5.63, 3.37, 31.73], [5.62, 1.7, 30.7], [4.19, 4.22, 30.69], [1.19, 4.22, 30.74], [2.72, 1.6, 30.5], [2.68, 5.05, 29.27], [2.62, 3.37, 28.48], [4.3, 0.74, 28.36], [1.31, 0.58, 28.56], [5.67, 3.38, 28.12], [5.63, 7.08, 49.25], [2.63, 6.82, 49.04], [1.17, 9.56, 48.98], [4.26, 9.48, 48.98], [5.62, 10.42, 48.18], [2.69, 8.64, 47.05], [5.63, 8.48, 46.74], [1.17, 6.0, 46.72], [4.17, 6.03, 46.72], [5.62, 6.85, 45.69], [5.62, 10.32, 44.49], [4.15, 7.71, 44.49], [1.22, 7.71, 44.49], [5.62, 5.1, 44.49], [2.68, 8.58, 43.29], [2.68, 6.92, 42.26], [1.23, 9.42, 42.28], [4.13, 9.42, 42.28], [5.62, 6.85, 42.03], [5.62, 10.3, 40.85], [5.61, 8.66, 39.99], [1.24, 5.9, 40.02], [4.13, 5.91, 40.02], [2.68, 8.59, 39.51], [5.62, 6.82, 37.91], [2.68, 6.76, 37.42], [1.2, 9.52, 37.39], [4.17, 9.52, 37.4], [5.62, 10.33, 36.57], [2.68, 8.57, 35.38], [5.62, 8.5, 35.16], [1.2, 5.99, 35.13], [4.17, 6.0, 35.14], [5.62, 6.84, 34.13], [5.62, 10.32, 32.92], [4.15, 7.71, 32.92], [1.22, 7.71, 32.92], [5.62, 5.1, 32.92], [2.68, 8.55, 31.72], [2.69, 6.9, 30.68], [1.2, 9.37, 30.73], [4.1, 9.43, 30.67], [5.6, 6.82, 30.33], [5.66, 10.27, 29.28], [5.62, 8.7, 28.36], [1.26, 5.84, 28.41], [4.0, 5.89, 28.3], [2.62, 8.45, 28.01]], "largest_force_eV_per_A": 0.039}, "notes_on_the_results": {"warnings": ["LaYO₃'s bare levels, and so the dipole, are those of its partly filled plane, and may be far from a real surface's. So may the line-up, where the crystals hardly bond.", "In the slab of Ba₅Ta₄O₁₅, the elements' potentials have shifted from the bulk's by amounts that differ by 0.27 eV, and their mean places its edges."]}, "run_times": ["structure search with the learned potential PET-MAD and D3 (176 atoms): 397 s on 16 vCPUs (AMD EPYC).", "r²SCAN+rVV10 potentials and edges of a bulk crystal in our DFT code, 2 runs (20 to 24 atoms): 6 to 8 s each on 16 vCPUs (AMD EPYC).", "HSE06 band edges of a bulk crystal in our DFT code, 2 runs (20 to 24 atoms): 8 to 29 s each on 60 vCPUs (AMD EPYC).", "r²SCAN+rVV10 relaxation of a slab in our DFT code, 3 runs (80 to 176 atoms): 109 to 888 s each on 16 vCPUs (AMD EPYC, Intel Xeon).", "r²SCAN+rVV10 single point of a slab in our DFT code, 3 runs (80 to 176 atoms): 33 to 217 s each on 16 vCPUs (AMD EPYC)."]}